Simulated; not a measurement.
{"formula": "CeSCl", "space_group": "P2_1/c", "property": "effective masses", "method": {"name": "r²SCAN+rVV10 without spin–orbit coupling or phonons, as the bare bands' conductivity masses, averaged over each edge's carriers at 300 K", "program": "The DFT code and BoltzTraP2 26.3.1"}, "notes": ["A carrier's mass is the harmonic mean over directions.", "The distance to the next band is the least at one k-point, among the states within 0.1 eV of the edge.", "A density-of-states mass is that of one band with both spins which would hold as many carriers.", "The moments are held in their order, which a real crystal may have lost at 300 K. Another order, even of nearly the same energy, can halve or double a heavy mass.", "Values are capped at 50 mₑ. A heavier mass is only rough, and the interpolation's noise can make it far too light.", "Coordinates of k are in the reciprocal axes of the conventional cell.", "The remaining notes are on the crystal's structure and ground state.", "r²SCAN leaves the 4f electron of trivalent Ce at the Fermi level, which can make an insulator a metal. A partly filled 4f shell has several states in r²SCAN, and a calculation can end in one that is up to 0.1 eV per atom above the lowest.", "r²SCAN+rVV10 can choose the wrong magnetic order, or give one to a crystal that really has none."], "caution": "Some of these results are doubtful; see the notes after them.", "structure": {"cell": {"a": 6.974, "b": 6.854, "c": 7.072, "beta": 102.11}, "sites": [["Ce", "4e", 0.193, 0.0395, 0.293], ["S", "4e", 0.0562, 0.7478, 0.5127], ["Cl", "4e", 0.4533, 0.202, 0.6355]], "relaxed_in": "r²SCAN+rVV10", "starting_structure": "a guess, made by putting other elements into another crystal's structure, and relaxing or resizing it with learned potentials"}, "values": {"electron_mass_mₑ": 18, "electron_masses_by_direction_mₑ": {"at 8° from c": 8.5, "at 8° from the normal to the bc plane": 28, "along b": "over 50"}, "electron_density_of_states_mass_mₑ": 13, "effective_density_of_conduction_states_at_300_K_per_cm3": 1.1e+21, "conduction_bottom_at": "zone-boundary point k = (0.5, 0.5, 0)", "distance_to_the_next_conduction_band_of_its_spin_eV": 0.0, "distance_to_the_conduction_bottom_of_the_other_spin_eV": 0.63, "hole_mass_mₑ": "over 50", "hole_masses_by_direction_mₑ": {"at 5° from c": "over 50", "along b": "over 50", "at 5° from the normal to the bc plane": "over 50"}, "hole_density_of_states_mass_mₑ": 25, "effective_density_of_valence_states_at_300_K_per_cm3": 3.1e+21, "valence_top_at": "zone-boundary point k = (0.5, 0.5, 0)", "distance_to_the_next_valence_band_of_its_spin_eV": 0.0, "distance_to_the_valence_top_of_the_other_spin_eV": 1.66}, "ground_state": {"method": "r²SCAN+rVV10", "program": "dft", "energy_above_hull_meV_per_atom": 10, "magnetic_order": "ferromagnetic", "kind_of_order_is_decided_in_this_method": false}, "notes_on_the_results": {"notes": ["Electrons, whose edge lies at the zone-boundary point k = (0.5, 0.5, 0): 8.50 mₑ at 8° from c, 27.7 at 8° from the normal to the bc plane and 61 along b, with a harmonic mean of 17.6. Their density-of-states mass, that of one band with both spins which would hold as many carriers as all their valleys do, is 12.5 mₑ. Two bands of one spin meet at the edge, to within 5 meV. The other spin's edge lies about 0.63 eV higher.", "Holes, whose edge lies at the zone-boundary point k = (0.5, 0.5, 0): 64 mₑ at 5° from c, 140 along b and 410 at 5° from the normal to the bc plane, with a harmonic mean of 120. Their density-of-states mass, that of one band with both spins which would hold as many carriers as all their valleys do, is 24.7 mₑ. At the edge's own wavevector, the next band of its spin lies 0.01 eV lower. Among the states within 0.1 eV of the edge, that vertical distance falls to zero. The other spin's edge lies about 1.66 eV lower.", "HSE06 puts the conduction bottom at zone-boundary point k = (0.5, 0, 0), so the electrons' masses may differ from these.", "HSE06 puts the valence top at zone-boundary point k = (0.5, 0, 0), so the holes' masses may differ from these.", "The gap of these bands, 0.86 eV, is well under HSE06's, 3.41, so their edges may be other states than the real ones, or have other shapes.", "The conduction band may be cerium's 4f, which r²SCAN misplaces.", "The remaining notes are on the crystal's structure and ground state.", "The magnetic order is undecided, since the lowest states are too close to rank with confidence.", "Beside the open 4f shell of trivalent Ce, the gap in r²SCAN+rVV10 usually opens at the 4f levels, and one of this size was typically a third of HSE06's in our tests."], "on_the_method": {"known_error": "We have no test on magnets or on bands as narrow as its electrons' and holes', whose masses depend strongly on the functional, and whose real carriers often hop as small polarons."}}, "run_times": {"this_property": ["r²SCAN+rVV10 single point with band energies, 5 runs (12 atoms, 144 k-points, spin-polarised): from 8.0 min (bands at 211 k-points) to 10 min (bands at 320 k-points) on 16 vCPUs (Intel Xeon), summing to 48 min.", "BoltzTraP2, band interpolation and Boltzmann transport (12 atoms, 16 bands, 235 irreducible k-points): 7 s on 4 vCPUs (AMD EPYC).", "Together these used 13 vCPU-hours."]}}